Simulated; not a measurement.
{"reaction": "RhCl(CO) + Si2H6 → Rh(SiH3)2Cl(CO)", "what": "Oxidative addition in the gas: the metal inserts into the Si–SiH3 bond of Si2H6.", "about": "One reaction of two uncharged molecules in the gas. The first is a precursor for atomic layer or chemical vapour deposition, a fragment of one or the product of its earlier exchanges, and the other a co-reactant, etchant, by-product or radical that it may meet. Such reactions run where doses overlap, and are only analogues of those on a surface. The reaction was listed by rule, so the same pair may react faster in another way, and its molecules may never have been made. Each is taken as a monomer, though some, such as BH3 and many of Al's, dimerise. Formulas show which atoms are joined, and no multiple bonds.", "method": {"program": "PySCF 2.15.1, in Gaussian basis sets with density fitting. Elements beyond Kr have scalar-relativistic core potentials, and lighter ones no relativity.", "search": "The learned potential OrbMol-v2 searched each molecule's shapes, conformers and spins. It sought the path from random guesses with the bonds half made, and by drawing the free molecules together, and followed each saddle down on both sides. Isomers of one complex are taken to interconvert freely.", "structures": "The lowest few forms of each molecule and the lowest path's saddles were relaxed in ωB97X-D3(BJ), in def2-TZVP with def2-SVP on C and H. So were that path's intermediates, and the reactants' complex and the deepest one where the potential binds them by over 34 kJ/mol, in one whole spin. That functional also gave the harmonic vibrations (by finite differences), the dipoles, the Mayer bond orders and the Hirshfeld charges, whose free atoms are spherical, spin-restricted Hartree–Fock ones.", "energies": "Single points on those structures in def2-TZVPD, with no counterpoise correction. ωB97M-V is the main method, and each molecule has the spin that is lowest in it. Open shells are unrestricted, and so is a singlet saddle, pair's complex or molecule with a partly filled d shell, where ωB97X-D3(BJ) finds that lower. Those states were tested for stability only in that functional, from which the others start. The d⁰ molecules of Cr, Ru and Os were tested too, unless a doubt says otherwise, but are taken as open shells only where all four functionals prefer that by 8 kJ/mol or more, since exact exchange favours it. Other singlet molecules are restricted and untested. r²SCAN has no exact exchange, and usually puts barriers too low. Spin–orbit coupling is left out, but for the levels of free O, OH and halogen atoms, which are from separate first-order PBE0 runs in our DFT code.", "CCSD(T)": "On restricted Hartree–Fock orbitals with a frozen core, in def2-TZVPP, plus MP2's change on going to def2-QZVPP. It isn't extrapolated to a complete basis. Transition metals' outer s and p shells, and the d shells of Ga to Br and In to I, are correlated in these valence bases with no counterpoise correction, which overbinds their saddles and complexes (by up to 26 kJ/mol, or 39%, in a few tests in MP2).", "thermal_terms": "Ideal gases at 1 bar, of rigid rotors with unscaled harmonic vibrations, each in one conformer. The entropy of modes under about 100 cm⁻¹ is damped by Grimme's formula. All the methods share these terms."}, "known_errors": ["Against measurements on small molecules, ωB97M-V missed three of our five marks. Its reaction enthalpies are off by 7 kJ/mol on average (8%) in 27 cases with no transition metal, which passed, and by 20 (24%) in 14 with one, which missed. Its 16 rates of abstraction are off threefold on average, which passed. Its 12 other rates are off twentyfold, and their changes between like cases by 106%, which missed. The worst are its only two of transition metals: Ti(NMe2)4 with NH3 is ten million times too slow, for no known reason, and Fe(CO)4 with H2, which changes spin, 20,000 times too fast. Its 20 activation energies are off by 7 kJ/mol (42%), which missed. In that order CCSD(T), which lacks that Ti case, is off by 6%, 16%, elevenfold, eightfold and 21%. Four more cases have no calculated rate. Nearly all the rates are of silanes and germanes, and none is of Mo, W, Ru, Rh or Ir, nor of an exchange between centres, a silylation, an addition to an oxo or a transfer of O.", "In 47 random cases with a rate, most of them small, a separate search from other random starts gave one over ten times higher in 1 (2%), by 300,000 times, and over ten times lower in 2.", "DFT refines only the potential's lowest saddle for a stage, unless that fails. "], "molecules": {"RhCl(CO)": {"spin": "triplet", "other_spins_over_it_kJ_mol": {"singlet, as one determinant that mixes spins (⟨S²⟩ is 0.80 in ωB97M-V), so the pure spin's gap can be twice this": {"ωB97M-V": 21.3, "PW6B95-D3(BJ)": 18.3, "PBE0-D3(BJ)": 21.6, "r²SCAN-D4": 25.5}}, "charges_e": ["Rh +0.40"], "dipole_D": 4.34, "symmetry_number": 1}, "Si2H6": {"spin": "singlet", "reacting_bonds": ["Si–Si 2.33 Å, order 0.95"], "charges_e": ["Si +0.20"], "dipole_D": 0.0, "symmetry_number": 6}, "Rh(SiH3)2Cl(CO)": {"spin": "singlet", "reacting_bonds": ["Rh–Si 2.29 Å, order 1.00", "Rh–Si 2.29 Å, order 0.99"], "charges_e": ["Rh +0.23"], "dipole_D": 2.61, "symmetry_number": 1}}, "the_parted_bond_in_the_product": "Si–Si 3.06 Å, order 0.10", "reaction_enthalpy_at_298_K_kJ_mol": {"ωB97M-V": -224.5, "PW6B95-D3(BJ)": -235.0, "PBE0-D3(BJ)": -236.1, "r²SCAN-D4": -270.6, "CCSD(T)": -258.6, "range": "46.1 kJ/mol, 19% of their mean size", "signs": "agree"}, "of_which_zero_point_kJ_mol": 9.8, "reaction_entropy_at_298_K_J_mol_K": -153.4, "ωB97M-V_reaction_free_energy_at_1_bar_kJ_mol": {"100 °C": -167.0, "200 °C": -151.3, "300 °C": -135.8, "400 °C": -120.3}, "paths": [{"whole_spin": "singlet", "tries": 240, "path": "None was found, which doesn't show that the reaction is slow."}, {"whole_spin": "triplet", "tries": 192, "path": "The lowest found, which DFT didn't confirm whole, so it has no rate. A lower one may exist.", "stages": [{"no_barrier": "On the potential the free reactants can fall together into an intermediate with both the old and the new bonds with no barrier. ωB97X-D3(BJ) single points at 22 places on that approach, from -11 to -104 kJ/mol over those molecules in their lowest spins, show none over 4 kJ/mol, though one between two of them wouldn't show, and that functional and basis tend to bind more than ωB97M-V does."}, {"no_saddle_in_DFT": "The potential has one between an intermediate with both the old and the new bonds and the product. DFT converged one from it, but its descents didn't reach those minima.", "electronic_energy_of_the_potentials_saddle_over_the_free_reactants_kJ_mol": {"ωB97M-V": -35.8, "PW6B95-D3(BJ)": -41.9, "PBE0-D3(BJ)": -43.2, "r²SCAN-D4": -72.0, "range": "36.2 kJ/mol, 75% of their mean size", "signs": "agree"}}], "lowest_complexes_found": [{"what": "an intermediate with both the old and the new bonds", "enthalpy_over_the_free_reactants_at_298_K_kJ_mol": {"ωB97M-V": -75.3, "PW6B95-D3(BJ)": -83.3, "PBE0-D3(BJ)": -87.2, "r²SCAN-D4": -103.6, "range": "28.3 kJ/mol, 32% of their mean size", "signs": "agree"}, "entropy_at_298_K_J_mol_K": -149.9, "parting": ["Si–Si 2.31 Å, order 0.92"], "forming": ["Rh–Si 2.67 Å, order 0.32", "Rh–Si 2.67 Å, order 0.32"], "other_bonds_between_the_two": ["Rh–H 1.86 Å, order 0.29", "Rh–H 1.86 Å, order 0.29"], "charge_on_the_first_reactants_atoms_e": -0.06, "spin_on_them": 1.77}, {"what": "the reactants' complex", "enthalpy_over_the_free_reactants_at_298_K_kJ_mol": {"ωB97M-V": -60.5, "PW6B95-D3(BJ)": -65.7, "PBE0-D3(BJ)": -69.1, "r²SCAN-D4": -81.8, "range": "21.3 kJ/mol, 31% of their mean size", "signs": "agree"}, "entropy_at_298_K_J_mol_K": -144.6, "parting": ["Si–Si 2.33 Å, order 0.93"], "forming": ["Rh–Si 2.42 Å, order 0.49", "Rh–Si 4.04 Å, order 0.00"], "other_bonds_between_the_two": ["Rh–H 1.92 Å, order 0.27", "Rh–H 1.92 Å, order 0.27"], "charge_on_the_first_reactants_atoms_e": -0.06, "spin_on_them": 1.76}]}], "run_times": ["search over shapes, conformers and spins, with the learned potential OrbMol-v2, 3 runs (4 to 12 atoms): 16 to 44 s each on 4 vCPUs (AMD EPYC, Intel Xeon).", "ωB97X-D3(BJ) relaxations and vibrations, and single points in four functionals, in PySCF (4 atoms): 345 s on 16 vCPUs (Intel Xeon).", "ωB97X-D3(BJ) relaxations and vibrations, and single points in four functionals, in PySCF (8 atoms): 60 s on 4 vCPUs (AMD EPYC).", "ωB97X-D3(BJ) relaxations and vibrations, and single points in four functionals, in PySCF (12 atoms): 666 s on 8 vCPUs (AMD EPYC).", "search for a reaction's path, with the learned potential OrbMol-v2, 4 runs (12 atoms): 166 to 559 s each on 16 vCPUs (AMD EPYC, Intel Xeon).", "ωB97X-D3(BJ) single points along a path, in PySCF (12 atoms): 1,664 s on 8 vCPUs (AMD EPYC).", "ωB97X-D3(BJ) saddle search and vibrations, and single points in four functionals, in PySCF (12 atoms): 2,992 s on 8 vCPUs (AMD EPYC).", "ωB97X-D3(BJ) relaxation of a complex, its vibrations, and single points in four functionals, in PySCF, 2 runs (12 atoms): 889 to 1,158 s each on 8 vCPUs (AMD EPYC).", "CCSD(T) in a triple-zeta basis, and MP2 in that and a quadruple-zeta one, in PySCF (4 atoms): 470 s on 8 vCPUs (AMD EPYC).", "CCSD(T) in a triple-zeta basis, and MP2 in that and a quadruple-zeta one, in PySCF (8 atoms): 59 s on 4 vCPUs (AMD EPYC).", "CCSD(T) in a triple-zeta basis, and MP2 in that and a quadruple-zeta one, in PySCF (12 atoms): 1,729 s on 16 vCPUs (AMD EPYC)."]}